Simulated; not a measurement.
{"material": "amorphous Al₅₄Si₄₆ oxynitride with 5% N", "family": "silicate, aluminate and oxynitride glasses", "design": {"Al": 54, "Mg": 0, "Sr": 0, "La": 0, "Y": 0, "Sc": 0, "Ta": 0, "Ti": 0, "nitrogen": 5}, "nominal_atomic_percent": {"Al": 20.09, "Si": 17.11, "O": 59.66, "N": 3.14}, "method": "One small cell of this glass, which a learned potential quenched from the melt. r²SCAN in the DFT code relaxed the atoms without spin, in a cell whose volume the potential had set, and HSE06 was run on the result. A gap lies between a cell's highest filled and lowest empty levels at Γ, so tail and defect states count. The formation energy is from the elements' crystals and O₂ and N₂ molecules, with no correction. The quench is many orders of magnitude faster than any real melt's, and the glass has no hydrogen or pores, so a deposited film may be denser or lighter. This composition may crystallise, unmix or lose nitrogen when it is really melted.", "check_against_measurements": "None of these values has been checked against measurements.", "atoms_in_the_cell": {"Al": 17, "N": 3, "O": 49, "Si": 14}, "shows_crystalline_order": false, "formation_energy_ev_per_atom": -2.854, "r2scan_gap_ev": 4.112, "hse06_gap_ev": 5.176, "relaxation": {"converged": true, "steps": 6, "energy_change_ev": -0.076, "largest_force_left_ev_per_angstrom": 0.023}, "structure_from_the_learned_potential": {"cubic_cell_side_angstrom": 10.24, "positions_angstrom": {"Al": [[2.474, 4.558, 7.15], [6.383, 4.872, 3.832], [9.701, 5.763, 7.729], [7.913, 4.304, 1.396], [2.986, 0.464, 0.452], [2.362, 9.778, 8.217], [8.609, 6.117, 5.127], [1.279, 2.566, 5.047], [7.03, 7.537, 8.264], [7.979, 10.236, 8.513], [6.525, 1.855, 2.428], [5.628, 5.361, 6.982], [5.602, 0.091, 9.588], [4.02, 4.698, 4.976], [0.127, 9.115, 9.857], [8.797, 3.421, 5.569], [8.131, 7.311, 2.742]], "N": [[8.218, 6.072, 1.419], [7.034, 6.813, 4.164], [8.321, 1.339, 2.301]], "O": [[10.057, 9.36, 5.474], [3.897, 5.462, 6.66], [8.123, 8.887, 7.377], [9.634, 3.503, 1.4], [8.623, 4.881, 6.643], [4.437, 7.47, 5.008], [8.562, 6.796, 8.874], [0.816, 1.481, 1.956], [1.893, 7.895, 4.756], [5.843, 3.572, 7.903], [7.613, 2.328, 6.217], [1.914, 1.195, 4.287], [5.568, 1.223, 3.675], [6.563, 8.938, 9.209], [9.621, 7.229, 3.847], [3.93, 10.036, 9.314], [9.33, 0.814, 7.833], [2.927, 3.479, 8.417], [6.339, 7.062, 6.659], [4.628, 5.041, 3.425], [10.004, 2.787, 4.034], [1.585, 10.003, 9.914], [9.519, 7.071, 6.42], [6.581, 1.145, 8.439], [4.606, 4.383, 10.199], [9.951, 5.131, 9.726], [7.281, 3.82, 10.096], [8.254, 4.583, 4.257], [7.833, 8.87, 2.114], [5.812, 4.42, 5.496], [0.005, 7.642, 0.48], [6.384, 0.621, 0.919], [0.437, 8.747, 8.121], [3.765, 9.893, 4.898], [3.618, 2.055, 0.355], [3.028, 8.654, 7.074], [6.108, 5.88, 8.692], [6.72, 3.609, 2.49], [2.505, 3.79, 5.427], [6.266, 9.363, 5.2], [1.728, 1.026, 7.533], [1.916, 4.046, 0.535], [0.159, 2.747, 6.444], [1.096, 5.424, 7.524], [0.249, 2.648, 9.189], [0.652, 9.404, 3.011], [8.817, 10.038, 10.177], [2.987, 10.224, 2.095], [5.176, 1.393, 6.278]], "Si": [[1.693, 0.432, 2.908], [9.724, 2.208, 2.521], [6.322, 2.158, 7.117], [0.443, 8.427, 4.266], [5.988, 4.387, 9.384], [9.195, 6.487, 0.147], [7.931, 0.001, 1.351], [0.412, 3.777, 0.06], [3.259, 3.474, 9.974], [0.344, 1.781, 7.792], [3.236, 8.477, 5.502], [9.647, 8.644, 6.863], [5.202, 0.381, 4.973], [6.035, 7.747, 5.157]]}}, "structure_relaxed_by_dft": {"cubic_cell_side_angstrom": 10.24, "positions_angstrom": {"Al": [[2.471, 4.583, 7.153], [6.359, 4.866, 3.834], [9.7, 5.76, 7.721], [7.911, 4.301, 1.374], [2.964, 0.468, 0.455], [2.375, 9.78, 8.21], [8.584, 6.104, 5.139], [1.291, 2.57, 5.065], [7.029, 7.537, 8.26], [7.979, 0.007, 8.514], [6.534, 1.859, 2.442], [5.616, 5.377, 6.97], [5.597, 0.082, 9.596], [4.027, 4.686, 4.974], [0.121, 9.115, 9.841], [8.792, 3.409, 5.567], [8.128, 7.312, 2.745]], "N": [[8.198, 6.071, 1.412], [7.029, 6.796, 4.163], [8.327, 1.323, 2.323]], "O": [[10.069, 9.341, 5.473], [3.891, 5.474, 6.65], [8.125, 8.903, 7.376], [9.632, 3.493, 1.406], [8.636, 4.864, 6.638], [4.443, 7.467, 5.005], [8.564, 6.79, 8.864], [0.832, 1.473, 1.965], [1.898, 7.88, 4.776], [5.813, 3.56, 7.9], [7.602, 2.31, 6.213], [1.912, 1.198, 4.299], [5.556, 1.247, 3.685], [6.582, 8.945, 9.22], [9.632, 7.222, 3.836], [3.928, 10.04, 9.334], [9.331, 0.842, 7.854], [2.937, 3.505, 8.419], [6.348, 7.076, 6.652], [4.623, 4.994, 3.417], [10.007, 2.773, 4.04], [1.574, 10.012, 9.895], [9.498, 7.064, 6.408], [6.571, 1.137, 8.434], [4.629, 4.369, 10.218], [9.953, 5.138, 9.745], [7.292, 3.822, 10.063], [8.244, 4.571, 4.258], [7.82, 8.869, 2.112], [5.814, 4.429, 5.502], [10.21, 7.66, 0.488], [6.381, 0.617, 0.931], [0.427, 8.742, 8.106], [3.763, 9.884, 4.886], [3.593, 2.06, 0.354], [3.044, 8.657, 7.069], [6.104, 5.87, 8.674], [6.725, 3.609, 2.466], [2.5, 3.803, 5.438], [6.265, 9.37, 5.182], [1.734, 1.026, 7.522], [1.93, 4.064, 0.546], [0.162, 2.762, 6.457], [1.098, 5.458, 7.52], [0.289, 2.664, 9.195], [0.679, 9.402, 3.024], [8.813, 10.045, 10.178], [3.001, 10.233, 2.096], [5.159, 1.379, 6.284]], "Si": [[1.715, 0.43, 2.922], [9.738, 2.192, 2.528], [6.311, 2.159, 7.115], [0.455, 8.409, 4.266], [5.988, 4.382, 9.366], [9.186, 6.487, 0.148], [7.931, 10.237, 1.35], [0.426, 3.79, 0.073], [3.266, 3.493, 9.979], [0.355, 1.794, 7.798], [3.244, 8.468, 5.496], [9.643, 8.628, 6.851], [5.193, 0.38, 4.969], [6.036, 7.754, 5.143]]}}, "run_times": ["a learned potential's quench at 7 K/ps in LAMMPS, 4 melts to a run, 4 runs (398 to 403 atoms): 3,898 to 4,359 s each on 4 vCPUs (AMD EPYC).", "a learned potential's quench of 6 small cells in LAMMPS (78 atoms): 241 s on 4 vCPUs (AMD EPYC).", "r²SCAN relaxation, 6 runs (78 to 83 atoms): 22 to 132 s each on 16 vCPUs (AMD EPYC).", "r²SCAN single point, 6 runs (78 to 83 atoms): 7 to 15 s each on 16 vCPUs (AMD EPYC, Intel Xeon).", "HSE06 single point, 6 runs (78 to 83 atoms): 13 to 27 s each on 16 vCPUs (AMD EPYC)."]}